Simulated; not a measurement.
{"solid": "IrO2", "about": "A crystal that was tested as a rival to conductors in their atomic layer deposition. It may be unstable, or no solid at these temperatures. It was relaxed from a database's structure, with no shaking. No other forms were searched, so this needn't be the lowest or the usual one.", "method": "Plane-wave PAW DFT, with no Hubbard U or spin–orbit coupling. rev-vdW-DF2 made the structures, and the other functionals are single points on those. Each energy had a search for lower electronic states, and is extrapolated to no smearing. optB88-vdW is close kin to rev-vdW-DF2, so their agreement shows little, and RPBE has no dispersion, which leaves layered and molecular crystals strained or unbound. Every functional's thermal terms come from rev-vdW-DF2's harmonic phonons (by phonopy), at a fixed volume, with no electronic, magnetic or configurational entropy. Melting, sublimation and other changes of phase are ignored.", "lab_check": "This sort of solid hasn't been checked against measurements here.", "formation_in_eV_an_atom": {"from": "solid Ir and O₂ as an ideal gas at 1 bar", "static_energy": {"rev-vdW-DF2": -0.936, "r²SCAN+rVV10": -0.992, "optB88-vdW": -1.021, "RPBE": -0.601}, "agreement_on_that": "The methods agree on the sign, and range over 0.42 eV an atom, or 47% of their mean.", "enthalpy_at_298_K": {"rev-vdW-DF2": -0.917, "r²SCAN+rVV10": -0.974, "optB88-vdW": -1.003, "RPBE": -0.583}, "free_energy_at_200_°C": {"rev-vdW-DF2": -0.603, "r²SCAN+rVV10": -0.659, "optB88-vdW": -0.688, "RPBE": -0.268}, "free_energy_at_300_°C": {"rev-vdW-DF2": -0.537, "r²SCAN+rVV10": -0.593, "optB88-vdW": -0.622, "RPBE": -0.203}, "free_energy_at_400_°C": {"rev-vdW-DF2": -0.472, "r²SCAN+rVV10": -0.528, "optB88-vdW": -0.557, "RPBE": -0.138}}, "in_rev-vdW-DF2": {"space_group": "P4_2/mnm (136)", "volume_in_Å³_an_atom": 10.74, "shortest_distances_in_Å": {"Ir–Ir": 3.179, "Ir–O": 1.965, "O–O": 2.436}, "structure": {"cell": {"a_Å": 4.502, "b_Å": 4.502, "c_Å": 3.179, "alpha": 90.0, "beta": 90.0, "gamma": 90.0}, "fractional_positions": "Ir 0.5000 0.5000 0.5000; Ir 0.0000 0.0000 0.0000; O 0.6913 0.6913 0.0000; O 0.8087 0.1913 0.5000; O 0.3087 0.3087 0.0000; O 0.1913 0.8087 0.5000"}, "phonons": {"atoms_in_the_supercell": 48, "highest_in_cm⁻¹_with_no_LO–TO_splitting": 750, "zero_point_energy_in_eV_an_atom": 0.078, "entropy_at_298_K_in_J/K_a_mole_of_formula_units": 48.7}}, "run_times": ["rev-vdW-DF2 relaxation of a crystal (6 atoms): 6 s on 16 vCPUs (AMD EPYC).", "rev-vdW-DF2 single point, with a search for lower electronic states (6 atoms): 7 s on 16 vCPUs (AMD EPYC).", "r²SCAN+rVV10 single point, with a search for lower electronic states (6 atoms): 14 s on 16 vCPUs (AMD EPYC).", "optB88-vdW single point, with a search for lower electronic states (6 atoms): 10 s on 16 vCPUs (AMD EPYC).", "RPBE single point, with a search for lower electronic states (6 atoms): 8 s on 16 vCPUs (AMD EPYC).", "rev-vdW-DF2 forces for phonopy's finite displacements, in the DFT code (48 atoms): 20 s on 16 vCPUs (AMD EPYC)."]}